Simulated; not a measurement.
{"formula": "Cu3Mn4S8", "space_group": "Cm", "property": "plasma frequency and Fermi velocity", "method": {"name": "r²SCAN", "program": "The DFT code and BoltzTraP2 26.3.1", "known_error": "In our tests on 28 metals, its plasma frequencies missed the measured ones by 13% in the median and were mostly too high, most of all in the magnets Fe and FeSn, at 1.7 and 2.6 times the measured."}, "notes": ["BoltzTraP2 interpolated the bands from 585 irreducible k-points. The sums over the Fermi surface are at 300 K, without spin–orbit coupling. The plasma frequency is Drude's, unscreened. All electrons are taken to have one mean free path λ, which isn't calculated. Correlations that make electrons heavier are left out.", "These are the figures of the magnetic order that is given, and can change much with that order.", "The remaining notes are on the crystal's structure and ground state.", "Without a U, r²SCAN can turn an insulating sulfide or selenide with moments into a metal, as r²SCAN did GaV₄S₈ in our tests, though most such metals had no gap in HSE06 either.", "r²SCAN can give a metal moments that are too large, or that the real one lacks, and can choose the wrong order."], "caution": "The crystal's structure or ground state is in some doubt; see the notes after the results.", "values": {"plasma_frequency_eV": 1.54, "rms_fermi_velocity_1e5_m_per_s": 2.64, "resistivity_times_mean_free_path_1e-16_ohm_m2": 57.8, "lowest_plasma_frequency_eV": 1.15, "highest_plasma_frequency_eV": 1.88, "resistivity_times_mean_free_path_along_best_axis_1e-16_ohm_m2": 41.4, "resistivity_times_mean_free_path_along_worst_axis_1e-16_ohm_m2": 96.3, "spin_polarisation_of_current_percent": 100}, "structure": {"cell": {"a": 13.148, "b": 6.791, "c": 6.96, "beta": 121.17}, "sites": [["Cu", "2a", 0, 0, 0], ["Cu", "4b", 0.2436, 0.261, 0.4892], ["Mn", "2a", 0.3365, 0, 0.0766], ["Mn", "2a", 0.8046, 0, 0.0466], ["Mn", "4b", 0.0668, 0.2521, 0.5749], ["S", "2a", 0.1091, 0, 0.3778], ["S", "2a", 0.1087, 0, 0.8399], ["S", "2a", 0.5907, 0, 0.8269], ["S", "2a", 0.5928, 0, 0.3586], ["S", "4b", 0.3494, 0.2553, 0.3236], ["S", "4b", 0.3562, 0.257, 0.8681]], "relaxed_in": "r²SCAN", "starting_structure": "a guess, made by putting other elements into another crystal's structure, and relaxing or resizing it with learned potentials"}, "ground_state": {"method": "r²SCAN", "program": "dft", "energy_above_hull_meV_per_atom": 42, "magnetic_order": "ferromagnetic", "kind_of_order_is_decided_in_this_method": false}, "notes_on_the_results": {"notes": ["The plasma frequency is 1.88 eV at 5° from the normal to the bc plane, 1.52 at 5° from c and 1.15 along b, with a root mean square of 1.54.", "The resistivity times λ is 41.4 × 10⁻¹⁶ Ω m² at 9° from the normal to the bc plane, 57.5 at 9° from c and 96.3 along b, with a harmonic mean of 57.8.", "The mean plasma frequency is 1.54 eV for the majority spin and 0.02 eV for the minority spin, which add in squares. In these sums the two spins have 0.23 and 0.00 states per eV and atom. With one relaxation time, the current's spin polarisation is 100%, in favour of the majority spin.", "The remaining notes are on the crystal's structure and ground state.", "The crystal's relaxation began in space group R3m with 15 atoms in the primitive cell, and didn't keep that symmetry.", "The magnetic order is undecided, since the lowest states are too close to rank with confidence."]}, "run_times": {"this_property": ["r²SCAN single point with band energies, 6 runs (15 atoms, 336 k-points, spin-polarised): from 86 s (bands at 320 k-points) to 1.9 min (bands at 293 k-points) on 16 vCPUs, summing to 10 min.", "BoltzTraP2, band interpolation and Boltzmann transport, 3 runs (15 atoms, 12 bands): from 4 s (86 irreducible k-points) to 6 s (585 irreducible k-points) on 4 vCPUs (AMD EPYC), summing to 15 s.", "Together these used 2.7 vCPU-hours."]}}